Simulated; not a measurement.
{"formula": "Ca6Si2NH", "space_group": "P2_1/c", "property": "Bader charges", "method": {"name": "r²SCAN, with Bader's analysis of the density", "program": "our DFT code", "known_error": "In our tests on over 100 crystals, our DFT code's and VASP's mean charges of an element differed by 0.01 e in the median, and by about 0.3 e at most, in perchlorates, where our DFT code's match a calculation with all the electrons."}, "notes": ["A Bader charge is not an oxidation state: in a salt it's usually smaller, and in an alloy it also counts how the atoms share the space.", "Our own script averages the atoms' charges, and gives any maximum of the density on a bond between two like atoms of a non-metal or metalloid to those atoms."], "values": {"mean_charges_e": {"Ca": 1.33, "Si": -2.57, "N": -2.02, "H": -0.85}, "mean_basin_volumes_Å3": {"Ca": 15.1, "Si": 49.6, "N": 18.2, "H": 13.3}}, "structure": {"cell": {"a": 6.782, "b": 6.798, "c": 11.743, "beta": 125.23}, "sites": [["Ca", "4e", 0.1819, 0.0085, 0.2406], ["Ca", "4e", 0.2373, 0.7263, 0.0305], ["Ca", "4e", 0.3036, 0.208, 0.0307], ["Si", "4e", 0.2552, 0.0268, 0.7499], ["N", "2a", 0, 0, 0], ["H", "2d", 0.5, 0, 0.5]], "relaxed_in": "r²SCAN", "starting_structure": "a guess, made by putting other elements into another crystal's structure, and relaxing or resizing it with learned potentials"}, "ground_state": {"method": "r²SCAN", "program": "our DFT code", "energy_above_hull_meV_per_atom": 0, "magnetic_order": "none"}, "notes_on_the_results": {"notes": ["The remaining notes are on the crystal's structure and ground state.", "At its size, the gap in r²SCAN is typically 20 to 40% too narrow, by our tests, and can be under half the real one."]}, "run_times": {"this_property": ["Our DFT code, r²SCAN single point with Bader charges (20 atoms, 96 k-points): 13 s on 16 vCPUs (Intel Xeon)."]}}